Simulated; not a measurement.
{"formula": "La2Rh7P4", "space_group": "Pmn2_1", "property": "orbital make-up of the electronic states", "method": {"name": "r²SCAN, with Löwdin's projections of the states", "program": "our DFT code", "known_error": "In our tests on 61 crystals, our DFT code and VASP agreed within 0.05 eV on a centre and 1 point on a share nine times in ten, but another choice of orbitals often changes a share by 10 to 60% of itself, and typically moves a centre by 0.1 eV, or by 0.3 for an early metal's d and 0.7 for a metal's p."}, "notes": ["Our DFT code projects the states on free atoms' orbitals, made orthogonal by Löwdin's method, and our own script averages over energy, so counts and shares are approximate.", "A shell's centre is the mean energy of the middle 80% of its filled states, over all its element's atoms, and its marks are the means around their 10% and 90% points. Its count includes its share of the bonds, so a formally empty shell has one too.", "Energies are from the Fermi level, and states are counted down to −12 eV, or −17 for La 5d and P 3p. A shell may have gaps between its marks, so its centre is a mean and needn't be a level. Weight in a distant band can pull a mark far out, and the centre too.", "Densities of states are of both spins, and are converged to about 5%, except beside narrow peaks and in dips. Those at the Fermi level are averaged over about 0.1 eV, so beside a steep edge they take in its tail.", "The rest of the states lies in shells that aren't named, such as most elements' outer s, or in no orbital, as between the atoms. Most metals' empty p shells aren't projected on, so their neighbours' counts and shares take in part of that weight.", "The d shell of La is wide enough to take in part of the neighbours' states, so its weight in the filled states and at the Fermi level can be too high.", "The f shell of La is empty in the free atom, so its count is mixed in from other states, and its weight in the filled states and at the Fermi level depends much on the projection."], "structure": {"cell": {"a": 3.96, "b": 9.681, "c": 10.952}, "sites": [["La", "2a", 0, 0.0504, 0], ["La", "2a", 0, 0.4401, 0.221], ["Rh", "2a", 0, 0.0844, 0.7078], ["Rh", "2a", 0, 0.1901, 0.4223], ["Rh", "2a", 0, 0.4026, 0.9193], ["Rh", "2a", 0, 0.4396, 0.527], ["Rh", "2a", 0, 0.7453, 0.0996], ["Rh", "2a", 0, 0.7776, 0.3429], ["Rh", "2a", 0, 0.8003, 0.7343], ["P", "2a", 0, 0.0245, 0.2779], ["P", "2a", 0, 0.3158, 0.7181], ["P", "2a", 0, 0.654, 0.9119], ["P", "2a", 0, 0.6853, 0.5387]], "relaxed_in": "r²SCAN", "starting_structure": "a guess, made by putting other elements into another crystal's structure, and relaxing or resizing it with learned potentials"}, "values": {"filled_shells": {"La 5d": {"electrons_per_atom": 2.2, "centre_eV": -3.05, "lower_mark_eV": null, "upper_mark_eV": -0.6}, "La 4f": {"electrons_per_atom": 0.2, "centre_eV": -2.09, "lower_mark_eV": -5.2, "upper_mark_eV": -0.4}, "Rh 4d": {"electrons_per_atom": 8.3, "centre_eV": -2.89, "lower_mark_eV": -5.6, "upper_mark_eV": -1.0}, "P 3p": {"electrons_per_atom": 3.4, "centre_eV": -4.9, "lower_mark_eV": -6.7, "upper_mark_eV": -1.4}}, "states_at_the_fermi_level_per_eV_per_atom": 0.47, "mean_states_per_eV_per_atom_in_ranges_from_the_fermi_level": {"−1.5 to 0 eV": 0.77, "−0.3 to 0 eV": 0.44, "0 to 0.3 eV": 0.42, "0 to 1.5 eV": 0.45}, "shares_at_the_fermi_level_percent": {"Rh 4d": 59, "P 3p": 17, "La 5d": 12, "La 4f": 2, "the rest": 10}, "states_at_the_fermi_level_per_eV_per_atom_of_its_element": {"La 5d": 0.37, "La 4f": 0.064, "Rh 4d": 0.51, "P 3p": 0.26}}, "ground_state": {"method": "r²SCAN", "program": "our DFT code", "energy_above_hull_meV_per_atom": 0, "magnetic_order": "none"}, "notes_on_the_results": {"notes": ["Part of La 5d lies far down, among the s bands, which pull its lower mark down to −8.6 eV, so that isn't given as a value.", "Within 1.5 eV of the Fermi level the density of states, per eV and atom and averaged over about 0.1 eV, is highest (1.38) at the lower end of that range. Within 1.5 eV of the Fermi level it is lowest (0.27) at +0.35 eV."]}, "run_times": {"this_property": ["Our DFT code, r²SCAN single point with density of states (26 atoms, 144 k-points, 714-point k-mesh for the density of states): 3.1 min on 16 vCPUs (AMD EPYC)."]}}